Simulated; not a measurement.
{"series": "Ordered monolayers: R = octyl; bare anatase TiO₂(101); 2.58 molecules per nm²", "what_changes": "the head", "about": "These values are gathered from the members' own records, and the series may have further members that aren't given here. A pair of members is compared in the methods that have both. The methods disagree on it if two put it in opposite orders, each by more than any stated margin, and it's otherwise too close to tell if one is within that margin. Signs are counted likewise. A percentage is null where the mean size is within the margin. Agreement between methods doesn't show that they're right.", "quantities": [{"quantity": "the energy of the equation, per molecule, in eV", "methods_and_checks": ["Plane-wave PAW DFT in VASP 6.6.1, at 0 K with no vibrations. rev-vdW-DF2 relaxed the structures, and r²SCAN+rVV10, optB88-vdW and BEEF-vdW are single points on those. These calculations missed our marks against measured monolayers, as their changes of work function are off by 69 to 87%, mostly too negative, and their energies are unchecked. A second, harder search of 55 random layers found a packing over 0.1 eV lower for 3 of them, by up to 0.3 eV (16%). It moved their changes of work function, which depend strongly on the packing, by about 0.14 eV (12%) on average, and by up to 1.6 eV."], "members": [{"member": "R–COOH → RCOO* + H*", "rev-vdW-DF2": -1.83, "r²SCAN+rVV10": -2.03, "optB88-vdW": -2.23, "BEEF-vdW": -1.4}, {"member": "R–OH → RO* + H*", "note": "Protons moved as it relaxed. In each cell the molecules have given none to the face, where by the equation they give 1. The values are of the relaxed structure.", "rev-vdW-DF2": -1.52, "r²SCAN+rVV10": -1.65, "optB88-vdW": -1.86, "BEEF-vdW": -1.21}, {"member": "R–PO(OH)₂ → RPO₃H* + H*", "rev-vdW-DF2": -2.78, "r²SCAN+rVV10": -3.07, "optB88-vdW": -3.2, "BEEF-vdW": -2.17}, {"member": "R–SH → RS* + H*", "note": "Protons moved as it relaxed. In each cell the molecules have given none to the face, where by the equation they give 1. The values are of the relaxed structure.", "rev-vdW-DF2": -1.38, "r²SCAN+rVV10": -1.46, "optB88-vdW": -1.72, "BEEF-vdW": -1.08}, {"member": "R–SO₃H → RSO₃* + H*", "rev-vdW-DF2": -2.4, "r²SCAN+rVV10": -2.69, "optB88-vdW": -2.84, "BEEF-vdW": -1.92}], "agreement": {"margin": 0.1, "all methods": {"on_each_member's_sign": {"agree": 5, "disagree": 0}, "on_each_pair's_order": {"agree": 10, "disagree": 0}}, "r²SCAN+rVV10 against rev-vdW-DF2": {"on_each_member's_sign": {"agree": 5, "disagree": 0}, "on_each_pair's_order": {"agree": 10, "disagree": 0}, "mean_difference": -0.198, "mean_absolute_difference_as_percent_of_the_mean_size": 10.0, "mean_absolute_difference_in_changes_between_members_as_percent_of_their_mean_size": 15.8}, "optB88-vdW against rev-vdW-DF2": {"on_each_member's_sign": {"agree": 5, "disagree": 0}, "on_each_pair's_order": {"agree": 10, "disagree": 0}, "mean_difference": -0.388, "mean_absolute_difference_as_percent_of_the_mean_size": 19.6, "mean_absolute_difference_in_changes_between_members_as_percent_of_their_mean_size": 7.6}, "BEEF-vdW against rev-vdW-DF2": {"on_each_member's_sign": {"agree": 5, "disagree": 0}, "on_each_pair's_order": {"agree": 10, "disagree": 0}, "mean_difference": 0.426, "mean_absolute_difference_as_percent_of_the_mean_size": 21.5, "mean_absolute_difference_in_changes_between_members_as_percent_of_their_mean_size": 21.5}}}, {"quantity": "the change of work function, in eV", "methods_and_checks": ["Plane-wave PAW DFT in VASP 6.6.1, at 0 K with no vibrations. rev-vdW-DF2 relaxed the structures, and r²SCAN+rVV10, optB88-vdW and BEEF-vdW are single points on those. These calculations missed our marks against measured monolayers, as their changes of work function are off by 69 to 87%, mostly too negative, and their energies are unchecked. A second, harder search of 55 random layers found a packing over 0.1 eV lower for 3 of them, by up to 0.3 eV (16%). It moved their changes of work function, which depend strongly on the packing, by about 0.14 eV (12%) on average, and by up to 1.6 eV."], "members": [{"member": "R–COOH → RCOO* + H*", "rev-vdW-DF2": -1.35, "r²SCAN+rVV10": -1.35, "optB88-vdW": -1.34, "BEEF-vdW": -1.28}, {"member": "R–OH → RO* + H*", "note": "Protons moved as it relaxed. In each cell the molecules have given none to the face, where by the equation they give 1. The values are of the relaxed structure.", "rev-vdW-DF2": -1.34, "r²SCAN+rVV10": -1.36, "optB88-vdW": -1.35, "BEEF-vdW": -1.33}, {"member": "R–PO(OH)₂ → RPO₃H* + H*", "rev-vdW-DF2": -1.35, "r²SCAN+rVV10": -1.34, "optB88-vdW": -1.35, "BEEF-vdW": -1.29}, {"member": "R–SH → RS* + H*", "note": "Protons moved as it relaxed. In each cell the molecules have given none to the face, where by the equation they give 1. The values are of the relaxed structure.", "rev-vdW-DF2": -1.29, "r²SCAN+rVV10": -1.32, "optB88-vdW": -1.3, "BEEF-vdW": -1.29}, {"member": "R–SO₃H → RSO₃* + H*", "rev-vdW-DF2": -0.2, "r²SCAN+rVV10": -0.15, "optB88-vdW": -0.19, "BEEF-vdW": -0.13}], "agreement": {"margin": 0.3, "all methods": {"on_each_member's_sign": {"agree": 4, "disagree": 0, "too_close_to_tell": 1}, "on_each_pair's_order": {"agree": 4, "disagree": 0, "too_close_to_tell": 6}}, "r²SCAN+rVV10 against rev-vdW-DF2": {"on_each_member's_sign": {"agree": 4, "disagree": 0, "too_close_to_tell": 1}, "on_each_pair's_order": {"agree": 4, "disagree": 0, "too_close_to_tell": 6}, "mean_difference": 0.002, "mean_absolute_difference_as_percent_of_the_mean_size": 2.0, "mean_absolute_difference_in_changes_between_members_as_percent_of_their_mean_size": 8.1}, "optB88-vdW against rev-vdW-DF2": {"on_each_member's_sign": {"agree": 4, "disagree": 0, "too_close_to_tell": 1}, "on_each_pair's_order": {"agree": 4, "disagree": 0, "too_close_to_tell": 6}, "mean_difference": 0.0, "mean_absolute_difference_as_percent_of_the_mean_size": 0.7, "mean_absolute_difference_in_changes_between_members_as_percent_of_their_mean_size": 2.5}, "BEEF-vdW against rev-vdW-DF2": {"on_each_member's_sign": {"agree": 4, "disagree": 0, "too_close_to_tell": 1}, "on_each_pair's_order": {"agree": 4, "disagree": 0, "too_close_to_tell": 6}, "mean_difference": 0.042, "mean_absolute_difference_as_percent_of_the_mean_size": 3.8, "mean_absolute_difference_in_changes_between_members_as_percent_of_their_mean_size": 8.5}}}]}